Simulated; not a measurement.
{"material": "F-43m CdSe(110) on F-43m GaN(110)", "family": "junctions of semiconductors and insulators", "design": {"substrate": "GaN F-43m", "film": "CdSe F-43m", "fit": 1}, "method": "One abrupt interface between two stoichiometric slabs in vacuum, at 0 K, with the film strained to the substrate. Indices are on the axes of each space group's standard setting. Each crystal was relaxed beforehand in r²SCAN+rVV10 in VASP. The learned potential PET-MAD ranked its faces and endings, and with D3 chose the arrangement, and but for magnetic metals and some other magnets set the film's thinning and inner displacements and each slab's far face, which DFT holds as they are. r²SCAN+rVV10 in our DFT code (PAW, 480 eV, dipole correction) relaxed up to 6 Å on each side of the interface, and the same atoms of each slab alone, for up to three pairs of endings. The values are those of the pair with the highest work of separation less the cost of its two cuts, which is the potential's less what the bare slabs gain in DFT. Band edges are those of the unstrained bulk crystals in HSE06, plus any spin–orbit shift from r²SCAN in VASP, lined up by the atoms' potentials in each slab's middle, and followed to the interface along any field there.", "check_against_measurements": {"summary": "The valence offsets were compared with published measurements on 103 pairs, whatever face was measured, and the conduction offsets on 40, many of them derived from measured gaps. They were 0.91 and 0.93 eV off (root mean square). Half of the valence offsets were within 0.38 eV, but 19 missed by over 1 eV, and the worst by 3.9 eV. Sorted afterwards, those with a face that is said to be made neutral by a partly filled plane, or with a warning of a field, did no better than predicting no change, and those with a gap of over 6 eV were about 1.2 eV off. The work and the dipole are unchecked. About a fifth of the library was added after this comparison: most of its magnets, ordered alloys and semimetals, every crystal of over 24 atoms, and those with Pr, Nd or a noble gas.", "properties": {"valence offset": {"bar": "missed, with a mean error in a change of 0.92 eV, against a bar of 0.35 and 1.76 for predicting no change", "least_change_taken_as_resolved": "0.95 eV"}, "conduction offset": {"bar": "missed, with a mean error in a change of 0.70 eV, against a bar of 0.35 and 1.42 for predicting no change", "least_change_taken_as_resolved": "0.95 eV"}}}, "known_limit": "Our DFT code often warns that a k-mesh, which is shifted off Γ, lacks the crystal's symmetry. For 107 bulk crystals with that warning, the HSE06 gaps were within 0.1 eV of VASP's. Its effect on the slabs is untested.", "warnings": ["Nothing tests how far the two crystals would react in time, or whether this interface could be grown. Other faces, endings or oxygen contents can give very different values."], "substrate": {"formula": "GaN", "space_group": "F-43m", "lattice_lengths_A": [4.497, 4.497, 4.497], "face": "(110)", "cells_in_the_ending": 1, "outer_planes_before_relaxing": "GaN, GaN at 1.6 Å", "on_the_relaxed_bare_face": "each element's outermost atom lies at a depth of 0.0 Å for N and 0.2 Å for Ga", "hse06_gap_eV": 3.0, "r2scan_rvv10_gap_without_spin_orbit_coupling_eV": 2.14, "spin_orbit_coupling_included": true, "bare_ionisation_energy_eV": 6.67, "bare_electron_affinity_eV": 3.66}, "film": {"formula": "CdSe", "space_group": "F-43m", "lattice_lengths_A": [6.111, 6.111, 6.111], "face": "(110)", "cells_in_the_ending": 1, "outer_planes_before_relaxing": "CdSe, CdSe at 2.2 Å", "on_the_relaxed_bare_face": "each element's outermost atom lies at a depth of 0.0 Å for Se and 0.7 Å for Cd", "note": "The lattice lengths are the unstrained crystal's, and the bare levels the strained film's.", "hse06_gap_eV": 1.39, "r2scan_rvv10_gap_without_spin_orbit_coupling_eV": 1.01, "spin_orbit_coupling_included": true, "bare_ionisation_energy_eV": 6.17, "bare_electron_affinity_eV": 4.78}, "fit": "1 cell of CdSe(110) on 2 of GaN(110), with [1-10] along [001], in 28.6 Å² and 70 atoms; the film is strained by +4.1% and +4.1% in the plane and −3.5% along its normal", "values": {"valence_offset_eV": 0.49, "conduction_offset_eV": -1.12, "work_of_separation_J_per_m2": 1.12, "shortest_distance_across_A": 2.23, "interface_dipole_eV": -0.0, "alignment": "straddling (type I), with the lower conduction edge in CdSe and the higher valence edge in CdSe"}, "standard_errors": {}, "definitions": {"valence_offset_eV": "The film's valence edge less the substrate's.", "conduction_offset_eV": "The film's conduction edge less the substrate's.", "work_of_separation_J_per_m2": "The energy to part the interface into two relaxed slabs, with the film still strained.", "shortest_distance_across_A": "The shortest distance between an atom of the substrate and one of the film.", "interface_dipole_eV": "How far joining raises the film's levels against the substrate's, from where a common vacuum level puts them."}, "search": ["the learned potential PET-MAD, with D3's dispersion, relaxed 32 placings, and has a work of separation of 1.12 J/m² for this one", "GaN ends, before relaxing and in one cell of its face, in GaN, GaN at 1.6 Å", "CdSe ends, before relaxing and in one cell of its face, in CdSe, CdSe at 2.2 Å"], "other_endings": [], "bonding": "shortest distance across 2.23 Å (Cd–N, the film's atom first); contacts within 1.17 times their covalent radii and 0.7 Å of both atoms' shortest: Cd–N 3.5 per nm² at 2.23 Å, Se–Ga 3.5 per nm² at 2.46 Å", "structure": {"cell_A": [[0.0, 4.497, 0.0], [-6.359, 0.0, 0.0], [0.0, 0.0, 53.76]], "symbols": "Ga N Ga N Ga N Ga N Ga N Ga N Ga N Ga N Ga N Ga N Ga N Ga N Ga N Ga N Ga N Ga N Ga N Ga N Ga N Ga N Ga N Ga N Ga N Ga N Cd Se Cd Se Cd Se Cd Se Cd Se Cd Se Cd Se Cd Se Cd Se Cd Se Cd Se", "substrate_atoms": 48, "positions_from_the_learned_potential_A": [[-1.59, 2.47, 6.86], [-6.36, 3.36, 6.64], [-3.18, 0.02, 8.19], [-1.59, 1.12, 8.23], [-1.59, 2.26, 9.84], [-3.18, 3.38, 9.82], [-3.18, 0.0, 11.41], [-1.59, 1.12, 11.41], [-1.59, 2.25, 13.0], [-3.18, 3.37, 13.0], [-0.0, 0.0, 14.59], [-1.59, 1.12, 14.59], [-1.59, 2.25, 16.18], [-0.0, 3.37, 16.18], [-3.18, 0.0, 17.77], [-1.59, 1.12, 17.77], [-1.6, 2.25, 19.35], [-3.18, 3.37, 19.36], [-3.18, 0.0, 20.95], [-1.59, 1.13, 20.93], [-1.61, 2.25, 22.55], [-3.18, 3.37, 22.55], [-3.14, 0.06, 24.1], [-1.59, 1.13, 24.09], [-4.77, 2.47, 6.86], [-3.18, 3.36, 6.64], [-6.36, 0.02, 8.19], [-4.77, 1.12, 8.23], [-4.77, 2.26, 9.84], [-6.36, 3.38, 9.82], [0.0, 0.0, 11.41], [-4.77, 1.12, 11.41], [-4.77, 2.25, 13.0], [0.0, 3.37, 13.0], [-3.18, 0.0, 14.59], [-4.77, 1.12, 14.59], [-4.77, 2.25, 16.18], [-3.18, 3.37, 16.18], [0.0, 0.0, 17.77], [-4.77, 1.12, 17.77], [-4.77, 2.25, 19.36], [-0.0, 3.36, 19.34], [-0.0, 0.01, 20.9], [-4.77, 1.13, 20.95], [-4.76, 2.26, 22.55], [-0.0, 3.35, 22.5], [-0.05, 0.2, 23.84], [-4.78, 1.08, 24.09], [-4.28, 1.51, 46.45], [-3.12, 3.76, 47.12], [-1.54, 3.75, 45.02], [-0.05, 1.5, 44.91], [-4.73, 1.49, 42.8], [-3.22, 3.74, 42.87], [-1.58, 3.73, 40.77], [-0.08, 1.48, 40.77], [-4.76, 1.48, 38.68], [-3.26, 3.73, 38.68], [-1.58, 3.73, 36.6], [-0.08, 1.48, 36.6], [-4.76, 1.48, 34.51], [-3.26, 3.73, 34.51], [-1.58, 3.73, 32.43], [-0.08, 1.48, 32.43], [-4.76, 1.49, 30.35], [-3.27, 3.74, 30.36], [-1.53, 3.77, 28.32], [-0.11, 1.52, 28.28], [-4.8, 1.62, 26.27], [-3.36, 3.79, 26.42]], "relaxed_positions_A": [[-1.59, 2.47, 6.86], [-6.36, 3.36, 6.64], [-3.18, 0.02, 8.19], [-1.59, 1.12, 8.23], [-1.59, 2.26, 9.84], [-3.18, 3.38, 9.82], [-3.18, 0.0, 11.41], [-1.59, 1.12, 11.41], [-1.59, 2.25, 13.0], [-3.18, 3.37, 13.0], [0.0, 0.0, 14.59], [-1.59, 1.12, 14.59], [-1.59, 2.25, 16.18], [0.0, 3.37, 16.18], [-3.18, 0.0, 17.77], [-1.59, 1.12, 17.77], [-1.6, 2.25, 19.36], [-3.18, 3.38, 19.36], [-3.18, 0.0, 20.95], [-1.59, 1.13, 20.93], [-1.61, 2.25, 22.56], [-3.18, 3.37, 22.56], [-3.13, 0.07, 24.1], [-1.59, 1.13, 24.11], [-4.77, 2.47, 6.86], [-3.18, 3.36, 6.64], [-6.36, 0.02, 8.19], [-4.77, 1.12, 8.23], [-4.77, 2.26, 9.84], [-6.36, 3.38, 9.82], [0.0, 0.0, 11.41], [-4.77, 1.12, 11.41], [-4.77, 2.25, 13.0], [0.0, 3.37, 13.0], [-3.18, 0.0, 14.59], [-4.77, 1.12, 14.59], [-4.77, 2.25, 16.18], [-3.18, 3.37, 16.18], [0.0, 0.0, 17.77], [-4.77, 1.12, 17.77], [-4.77, 2.25, 19.36], [0.0, 3.36, 19.35], [-0.0, 0.01, 20.9], [-4.77, 1.13, 20.95], [-4.76, 2.26, 22.56], [-0.0, 3.35, 22.5], [-0.04, 0.19, 23.84], [-4.79, 1.08, 24.1], [-4.28, 1.52, 46.45], [-3.12, 3.76, 47.12], [-1.54, 3.76, 45.02], [-0.04, 1.51, 44.91], [-4.72, 1.5, 42.8], [-3.22, 3.75, 42.87], [-1.58, 3.74, 40.76], [-0.07, 1.49, 40.76], [-4.76, 1.49, 38.68], [-3.25, 3.74, 38.68], [-1.58, 3.74, 36.6], [-0.07, 1.49, 36.6], [-4.76, 1.49, 34.51], [-3.25, 3.74, 34.51], [-1.58, 3.74, 32.43], [-0.07, 1.49, 32.43], [-4.75, 1.5, 30.35], [-3.26, 3.75, 30.37], [-1.54, 3.77, 28.32], [-0.11, 1.52, 28.3], [-4.8, 1.61, 26.27], [-3.36, 3.78, 26.42]], "largest_force_eV_per_A": 0.022}, "run_times": ["structure search with the learned potential PET-MAD and D3 (70 atoms): 130 s on 16 vCPUs (AMD EPYC).", "r²SCAN+rVV10 potentials and edges of a bulk crystal in our DFT code, 2 runs (2 atoms): 6 s each on 16 vCPUs (AMD EPYC, Intel Xeon).", "HSE06 band edges of a bulk crystal in our DFT code, 2 runs (2 atoms): 4 to 11 s each on 16 vCPUs (AMD EPYC, Intel Xeon).", "r²SCAN+rVV10 relaxation of a slab in our DFT code, 3 runs (22 to 70 atoms): 42 to 181 s each on 16 vCPUs (AMD EPYC).", "r²SCAN+rVV10 single point of a slab in our DFT code, 3 runs (22 to 70 atoms): 26 to 168 s each on 16 vCPUs (AMD EPYC, Intel Xeon)."]}